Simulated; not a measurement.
{"property": "segregation of a dopant, solute or vacancy to a planar fault", "host": "Pt", "host_structure": "fcc", "fault": "coherent twin boundary on (1 1 1)", "guest": "interstitial F", "series": ["Interstitials at the coherent twin boundary on (1 1 1) in fcc Pt"], "definition": "A segregation energy is that of the cell with the guest at a site, less that with it at the reference, 7.5 Å from the fault's middle. A negative one means that the fault binds the guest.", "method": "r²SCAN, with plane waves and PAW, in a fixed periodic cell of 192 sites, in which the faults lie 18 Å apart and the guest 9.7 Å from its images. The learned potential PET-MAD, which knows no charge, relaxed 10 starts, in the empty spheres near the fault and far from it. r²SCAN relaxed every atom from 6 starts, among them the potential's lowest forms, keeping each start's symmetry. The plane waves faded out smoothly about a cutoff of 570 eV, with Gaussian smearing of 0.2 eV, and energies are taken to zero width. It was relaxed on 4×4×1 k-points, and its energy is on 7×7×2. The DFT code's search for lower electronic states ran on each final structure, on the coarser mesh, and included magnetic ones. PBEsol and RPBE repeated the main sites as single points on r²SCAN's structures, at 510 and 510 eV. The structures were scaled by 0.994 for PBEsol and 1.013 for RPBE, which brings the pure host to that functional's own volume. There is no spin–orbit coupling, and no vibration or temperature. Neighbours are listed out to 3.40 Å, or to 1.22 times the nearest one's distance if that is more.", "known_errors": "These segregation energies haven't been checked against measurements. Wider or longer cells, or denser k-meshes, moved the energies of ten substitutional solutes in nonmagnetic elemental metals by 0.005 eV (5%) on average, and at most by 0.02. Larger cells weren't tried in compounds. A search with three times the starts and no symmetry changed one of 13 cases drawn at random, none of them an interstitial, by over 0.01 eV. That was Ni in TiN, by 0.06, which can leave its site in several directions. A metal's expansion is an estimate, corrected by the finer mesh's stress and a guessed stiffness, and can differ by 0.05 Å from its relaxed structure's.", "segregation_energy_on_the_lowest_site_found_in_the_fault's_own_layers_eV": {"r2SCAN": -0.7, "PBEsol": -0.515, "RPBE": -0.582}, "agreement": "The methods agree on the sign. They span 0.185, or 31% of their mean size.", "sites": [{"height_ang": 0.0, "segregation_energy_eV": {"r2SCAN": -0.7, "PBEsol": -0.515, "RPBE": -0.582}, "r2SCAN": {"neighbours_ang": "3 Pt at 2.128, 2 Pt at 2.531, 3 Pt at 3.009", "bader_charge_e": -0.65, "segregation_on_the_coarser_mesh_eV": -0.698}}, {"height_ang": -0.2, "segregation_energy_eV": {"r2SCAN": -0.264}, "r2SCAN": {"neighbours_ang": "3 Pt at 2.063, 3 Pt at 2.736, 3 Pt at 3.001, 3 Pt at 3.027", "bader_charge_e": -0.63, "segregation_on_the_coarser_mesh_eV": -0.273}}, {"height_ang": -1.65, "segregation_energy_eV": {"r2SCAN": -0.242}, "r2SCAN": {"neighbours_ang": "1 Pt at 2.086, 3 Pt at 2.121, 3 Pt at 3.175, 6 Pt at 3.228, 3 Pt at 3.360", "bader_charge_e": -0.63, "segregation_on_the_coarser_mesh_eV": -0.243}}, {"height_ang": -3.98, "segregation_energy_eV": {"r2SCAN": 0.068}, "r2SCAN": {"neighbours_ang": "4 Pt at 2.106, 3 Pt at 3.165, 6 Pt at 3.239, 3 Pt at 3.315", "bader_charge_e": -0.63, "segregation_on_the_coarser_mesh_eV": 0.071}}, {"height_ang": -7.45, "role": "the reference", "stands_at_eV": 0.0, "r2SCAN": {"neighbours_ang": "1 Pt at 2.095, 3 Pt at 2.110, 3 Pt at 3.168, 6 Pt at 3.237, 3 Pt at 3.322", "bader_charge_e": -0.63}}], "relaxation_volume_at_the_reference_from_the_cell's_pressure_r2SCAN_ang3": 16.2, "clean_fault_r2SCAN": {"energy_mJ_per_m2": 163, "expansion_along_the_normal_ang": 0.04, "volume_for_each_site_ang3": 15.34}, "perfect_crystal_r2SCAN": {"space_group": "Fm-3m (225)", "unstrained_cell_to_which_the_indices_refer": {"a_ang": 3.942, "b_ang": 3.942, "c_ang": 3.942, "alpha": 90.0, "beta": 90.0, "gamma": 90.0}, "bulk_modulus_at_fixed_shape_and_sites_GPa": 271}, "structures_r2SCAN": {"about": "The atoms are those nearest the guest, in Å from it, with z along the fault's normal.", "cell_ang": [[8.361, -4.827, 0.0], [0.0, 9.655, 0.0], [0.0, 0.0, 36.49]], "at_a_height_of_0.0_ang": ["F 0.000 0.000 0.000", "Pt -1.843 1.064 0.000", "Pt 1.843 1.064 0.000", "Pt 0.000 -2.128 0.000", "Pt 0.000 0.000 -2.531", "Pt 0.000 0.000 2.531", "Pt 0.000 3.009 0.000", "Pt -2.606 -1.505 0.000", "Pt 2.606 -1.505 0.000", "Pt -2.769 0.007 -2.340", "Pt -2.769 0.007 2.340", "Pt -1.390 2.395 -2.340", "Pt -1.390 2.395 2.340", "Pt 1.390 2.395 -2.340", "Pt 1.390 2.395 2.340", "Pt 2.769 0.007 -2.340", "Pt 2.769 0.007 2.340", "Pt -1.379 -2.402 -2.340", "Pt -1.379 -2.402 2.340", "Pt 1.379 -2.402 -2.340", "Pt 1.379 -2.402 2.340", "Pt 1.349 -4.336 0.000", "Pt -3.080 3.337 0.000", "Pt 0.000 1.632 -4.696", "Pt 0.000 1.632 4.696", "Pt -1.413 -0.816 -4.696", "Pt -1.413 -0.816 4.696", "Pt 1.413 -0.816 -4.696", "Pt 1.413 -0.816 4.696"], "at_the_reference": ["F 0.000 0.000 0.000", "Pt 0.000 0.000 -2.095", "Pt 0.000 1.967 0.762", "Pt -1.704 -0.984 0.762", "Pt 1.704 -0.984 0.762", "Pt 2.687 1.551 0.638", "Pt 0.000 -3.103 0.638", "Pt -2.687 1.551 0.638", "Pt -2.768 -0.024 -1.677", "Pt -1.363 2.409 -1.677", "Pt 1.363 2.409 -1.677", "Pt 2.768 -0.024 -1.677", "Pt -1.405 -2.385 -1.677", "Pt 1.405 -2.385 -1.677", "Pt -1.373 0.793 2.919", "Pt 1.373 0.793 2.919", "Pt 0.000 -1.585 2.919", "Pt -1.441 0.832 -4.112", "Pt 1.441 0.832 -4.112", "Pt 0.000 -1.664 -4.112", "Pt 2.931 -3.292 0.618", "Pt -1.386 4.184 0.618", "Pt 0.000 3.351 2.989", "Pt -2.902 -1.675 2.989", "Pt 2.902 -1.675 2.989", "Pt 4.142 2.391 -1.678", "Pt 0.000 -4.782 -1.678", "Pt -4.142 2.391 -1.678", "Pt 0.000 3.201 -3.973", "Pt -2.772 -1.600 -3.973"]}, "run_times": ["r²SCAN relaxation of the perfect crystal, in the DFT code (1 atoms): 16 s on 8 vCPUs (AMD EPYC).", "r²SCAN relaxation of a fault, with single points of it and of the perfect crystal, in the DFT code, in which at least one calculation stopped for want of memory (16 atoms): 1,510 s on 16 vCPUs (Intel Xeon).", "a search of a guest's sites and forms on the learned potential PET-MAD (192 atoms): 152 s on 16 vCPUs (AMD EPYC).", "r²SCAN runs of the wide cell without a guest, in the DFT code (192 atoms): 141 s on 16 vCPUs (Intel Xeon).", "r²SCAN runs of the wide cell without a guest, in the DFT code (192 atoms): 38 s on one H100.", "r²SCAN relaxation and single point of a guest at one site, in the DFT code, 3 runs (193 atoms): 85 to 226 s each on one H100.", "r²SCAN relaxation and single point of a guest at one site, in the DFT code, 3 runs (193 atoms): 1,607 to 13,907 s each on 32 vCPUs (AMD EPYC, Intel Xeon).", "PBEsol search for the perfect crystal's volume, in the DFT code (1 atoms): 5 s on 8 vCPUs (AMD EPYC).", "PBEsol single points on r²SCAN's structures, in the DFT code, 2 runs (193 atoms): 1,700 to 3,886 s each on 16 vCPUs (AMD EPYC 9755, Intel Xeon).", "RPBE search for the perfect crystal's volume, in the DFT code (1 atoms): 5 s on 8 vCPUs (AMD EPYC).", "RPBE single points on r²SCAN's structures, in the DFT code, 2 runs (193 atoms): 1,126 to 2,071 s each on 16 vCPUs (AMD EPYC, Intel Xeon)."]}